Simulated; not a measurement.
{"formula": "PbB12H12", "space_group": "P31c", "property": "orbital make-up of the electronic states", "method": {"name": "r²SCAN, with Löwdin's projections of the states", "program": "our DFT code", "known_error": "In our tests on 61 crystals, our DFT code and VASP agreed within 0.05 eV on a centre and 1 point on a share nine times in ten, but another choice of orbitals often changes a share by 10 to 60% of itself, and typically moves a centre by 0.1 eV, or by 0.3 for an early metal's d and 0.7 for a metal's p."}, "notes": ["Our DFT code projects the states on free atoms' orbitals, made orthogonal by Löwdin's method, and our own script averages over energy, so counts and shares are approximate.", "A shell's centre is the mean energy of the middle 80% of its filled states, over all its element's atoms, and its marks are the means around their 10% and 90% points. Its count includes its share of the bonds, so a formally empty shell has one too.", "Energies are from the valence-band top, and states are counted down to −12 eV, or −17 for Pb 6s, Pb 6p and B 2p. A shell may have gaps between its marks, so its centre is a mean and needn't be a level. Weight in a distant band can pull a mark far out, and the centre too.", "The shares of the highest filled and the lowest empty state are means over any states that are degenerate with them. Those within 0.3 eV can differ, since a flatter band nearby can outweigh that state.", "The rest of the states lies in shells that aren't named, such as most elements' outer s, or in no orbital, as between the atoms.", "These states are calculated without spin–orbit coupling, which would split Pb 6p.", "The remaining notes are on the crystal's structure and ground state.", "The gap in r²SCAN is typically 20 to 30% too narrow, by our tests.", "With spin–orbit coupling a gap in r²SCAN is usually too narrow, so it needn't be nearer the real one than the gap without."], "values": {"filled_shells": {"Pb 6s": {"electrons_per_atom": 1.9, "centre_eV": -5.41, "lower_mark_eV": -7.8, "upper_mark_eV": -1.4}, "Pb 6p": {"electrons_per_atom": 0.8, "centre_eV": -3.41, "lower_mark_eV": -6.9, "upper_mark_eV": -0.7}, "B 2p": {"electrons_per_atom": 2.4, "centre_eV": -2.55, "lower_mark_eV": -8.3, "upper_mark_eV": -0.3}, "H 1s": {"electrons_per_atom": 0.9, "centre_eV": -2.59, "lower_mark_eV": -6.2, "upper_mark_eV": -0.4}}, "shares_within_0.3_eV_of_the_valence_band_top_percent": {"B 2p": 82, "H 1s": 14, "Pb 6s": 3, "the rest": 1}, "shares_within_0.3_eV_of_the_conduction_band_bottom_percent": {"Pb 6p": 70, "B 2p": 20, "H 1s": 3, "the rest": 7}, "shares_of_the_highest_filled_state_percent": {"B 2p": 84, "Pb 6s": 13, "the rest": 3}, "shares_of_the_lowest_empty_state_percent": {"Pb 6p": 69, "B 2p": 21, "H 1s": 3, "the rest": 6}}, "structure": {"cell": {"a": 7.058, "c": 11.474}, "sites": [["Pb", "2b", "1/3", "2/3", -0.0087], ["B", "6c", 0.0721, 0.4754, 0.3353], ["B", "6c", 0.1402, 0.7367, 0.3915], ["B", "6c", 0.1719, 0.5468, 0.4796], ["B", "6c", 0.2144, 0.7103, 0.2468], ["H", "6c", 0.005, 0.7862, 0.4124], ["H", "6c", 0.0614, 0.4617, 0.5639], ["H", "6c", 0.1128, 0.452, 0.812], ["H", "6c", 0.1294, 0.7427, 0.1644]], "relaxed_in": "r²SCAN", "starting_structure": "a guess, made by putting other elements into another crystal's structure, and relaxing or resizing it with learned potentials"}, "ground_state": {"method": "r²SCAN", "program": "our DFT code", "energy_above_hull_meV_per_atom": 0, "magnetic_order": "none"}, "run_times": {"this_property": ["Our DFT code, r²SCAN single point with density of states (50 atoms, 48 k-points, 405-point k-mesh for the density of states): 86 s on 16 vCPUs (Intel Xeon)."]}}